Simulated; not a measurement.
{"material": "P4/mcc TaTe₄(100) on F-43m GaAs(110)", "family": "metals on semiconductors and insulators", "design": {"substrate": "GaAs", "film": "TaTe4", "fit": 1}, "method": "One abrupt interface between two stoichiometric slabs in vacuum, at 0 K, with the film strained to the substrate. Indices are on the axes of each space group's standard setting. Each crystal was relaxed beforehand in r²SCAN+rVV10 in VASP. The learned potential PET-MAD ranked its faces and endings, and with D3 chose the arrangement, and but for magnetic metals and some other magnets set the film's thinning and inner displacements and each slab's far face, which DFT holds as they are. r²SCAN+rVV10 in our DFT code (PAW, 480 eV, dipole correction) relaxed up to 6 Å on each side of the interface, and the same atoms of each slab alone, for up to three pairs of endings. The values are those of the pair with the highest work of separation less the cost of its two cuts, which is the potential's less what the bare slabs gain in DFT. Band edges are those of the unstrained bulk crystals in HSE06, plus any spin–orbit shift from r²SCAN in VASP, lined up by the atoms' potentials in each slab's middle, and followed to the interface along any field there.", "check_against_measurements": {"summary": "The barriers were compared with published measurements on 249 pairs, whatever face was measured and with a pair's two barriers related by its measured gap, and were 0.45 eV off for electrons and 0.53 for holes (root mean square), with the largest misses on wide gaps. Their differences between two substrates under one metal beat predicting none, though for electrons only narrowly without the gaps of over 5 eV, but those between two metals on one substrate didn't: they were 0.44 eV off against 0.38, though 70% of those measured at 0.2 eV or more had the right sign. The works were compared with those of 62 pairs, mostly from liquid drops on ceramics or glass and then raised by 28% (the median by which the solid metals' calculated surface energies exceed their liquids' measured surface tensions), and were 0.76 J/m² too high on average, most of all on nitrides, SiC and diamond, and their differences were worse than predicting none (1.04 against 0.54 J/m²). The dipole is unchecked. Where two metals' barriers were calculated to differ by 0.65 eV or more, the measured difference was typically a third of that, so a ranking of metals is the calculation's, and may not hold in real contacts. The 25 electron barriers that were calculated at 0.6 eV or less, with 1.5 eV or more for holes, were 0.5 eV too low on average. About a fifth of the library was added after this comparison: most of its magnets, ordered alloys and semimetals, every crystal of over 24 atoms, and those with Pr, Nd or a noble gas. Eleven electron barriers with those metals, seven of them Cr's, were then 0.77 eV off, or 0.43 without Cr on BN, which was 2.2 eV too low. Three more were stopped unfinished.", "properties": {"electron barrier": {"bar": "missed, with an error in a change of substrate of 0.63 eV, against a bar of 0.40 and 1.31 for predicting no change", "least_change_taken_as_resolved": "0.65 eV"}, "hole barrier": {"bar": "missed, with an error in a change of substrate of 0.80 eV, against a bar of 0.40 and 1.71 for predicting no change", "least_change_taken_as_resolved": "0.8 eV"}}, "failed": {"a barrier's change between two metals on one substrate": "an error of 0.44 eV, against a bar of 0.40 and 0.38 for predicting no change", "work of separation": "an error in a change of 1.04 J/m², against a bar of 0.45 and 0.54 for predicting no change"}}, "known_limit": "Against measurements of liquid metals on crystals with a gap, this method's works of separation did worse than predicting no change. They are those of ideal, clean faces, and can be many times the measured ones, above all on diamond, SiC and nitrides. Our DFT code often warns that a k-mesh, which is shifted off Γ, lacks the crystal's symmetry. For 107 bulk crystals with that warning, the HSE06 gaps were within 0.1 eV of VASP's. Its effect on the slabs is untested.", "warnings": ["Nothing tests how far the two crystals would react in time, or whether this interface could be grown. Other faces, endings or oxygen contents can give very different values."], "substrate": {"formula": "GaAs", "space_group": "F-43m", "lattice_lengths_A": [5.65, 5.65, 5.65], "face": "(110)", "cells_in_the_ending": 1, "outer_planes_before_relaxing": "GaAs, GaAs at 2.0 Å", "on_the_relaxed_bare_face": "each element's outermost atom lies at a depth of 0.0 Å for As and 0.7 Å for Ga", "hse06_gap_eV": 1.31, "r2scan_rvv10_gap_without_spin_orbit_coupling_eV": 1.02, "spin_orbit_coupling_included": true, "bare_ionisation_energy_eV": 5.17, "bare_electron_affinity_eV": 3.86}, "film": {"formula": "TaTe4", "space_group": "P4/mcc", "lattice_lengths_A": [6.552, 6.552, 6.866], "face": "(100)", "cells_in_the_ending": 1, "outer_planes_before_relaxing": "Te₂, Te₂ at 1.2 Å, Ta₂ at 2.1 Å", "on_the_relaxed_bare_face": "each element's outermost atom lies at a depth of 0.0 Å for Te and 2.2 Å for Ta", "note": "The lattice lengths are the unstrained crystal's, and the bare levels the strained film's.", "bare_work_function_eV": 4.92}, "fit": "3 cells of TaTe₄(100) on 6 of GaAs(110), with [001] along [1-1-2], in 135.4 Å² and 204 atoms; the film is strained by +0.8% and −0.4% in the plane and +0.1% along its normal", "values": {"electron_barrier_eV": 0.67, "hole_barrier_eV": 0.63, "work_of_separation_J_per_m2": 0.4, "shortest_distance_across_A": 2.68, "interface_dipole_eV": 0.39}, "standard_errors": {}, "definitions": {"electron_barrier_eV": "The substrate's conduction edge less the Fermi level.", "hole_barrier_eV": "The Fermi level less the substrate's valence edge.", "work_of_separation_J_per_m2": "The energy to part the interface into two relaxed slabs, with the film still strained.", "shortest_distance_across_A": "The shortest distance between an atom of the substrate and one of the film.", "interface_dipole_eV": "How far joining raises the film's levels against the substrate's, from where a common vacuum level puts them."}, "search": ["the learned potential PET-MAD, with D3's dispersion, relaxed 32 placings, and has a work of separation of 0.35 J/m² for this one", "GaAs ends, before relaxing and in one cell of its face, in GaAs, GaAs at 2.0 Å", "TaTe₄ ends, before relaxing and in one cell of its face, in Te₂, Te₂ at 1.2 Å, Ta₂ at 2.1 Å"], "other_endings": [], "bonding": "shortest distance across 2.68 Å (Te–As, the film's atom first); contacts within 1.17 times their covalent radii and 0.7 Å of both atoms' shortest: Te–As 2.2 per nm² at 2.68–2.85 Å, Te–Ga 2.2 per nm² at 2.70–2.74 Å", "structure": {"cell_A": [[3.995, 5.65, 0.0], [-15.98, 11.299, 0.0], [0.0, 0.0, 50.4]], "symbols": "Ga As Ga As Ga As Ga As Ga As Ga As Ga As Ga As Ga As Ga As Ga As Ga As Ga As Ga As Ga As Ga As Ga As Ga As Ga As Ga As Ga As Ga As Ga As Ga As Ga As Ga As Ga As Ga As Ga As Ga As Ga As Ga As Ga As Ga As Ga As Ga As Ga As Ga As Ga As Ga As Ga As Ga As Ga As Ga As Ga As Ga As Ga As Ga As Ga As Ga As Ga As Ga As Ga As Ga As Ga As Ga As Ga As Ga As Ga As Ga As Ga As Ga As Ga As Ga As Ga As Ga As Ga As Ga As Ga As Ga As Ga As Ga As Te Te Te Te Ta Ta Te Te Te Te Te Te Te Te Ta Ta Te Te Te Te Te Te Te Te Ta Ta Te Te Te Te Te Te Te Te Ta Ta Te Te Te Te Te Te Te Te Ta Ta Te Te Te Te Te Te Te Te Ta Ta Te Te Te Te", "substrate_atoms": 144, "positions_from_the_learned_potential_A": [[-9.99, 13.72, 8.23], [-11.99, 12.53, 7.56], [-11.99, 11.31, 9.72], [-13.98, 9.9, 9.82], [-9.99, 14.11, 11.82], [-11.99, 12.69, 11.78], [-11.98, 11.3, 13.8], [-13.98, 9.89, 13.8], [-9.99, 14.12, 15.79], [-11.98, 12.71, 15.79], [-11.98, 11.3, 17.79], [-13.98, 9.89, 17.79], [-9.99, 14.12, 19.79], [-11.98, 12.71, 19.79], [-11.98, 11.3, 21.79], [-13.98, 9.89, 21.79], [-9.99, 14.12, 23.78], [-11.98, 12.71, 23.78], [-11.97, 11.33, 25.77], [-13.96, 9.91, 25.79], [-9.97, 14.27, 27.88], [-11.94, 12.82, 27.75], [-11.99, 11.01, 29.29], [-9.96, 15.51, 30.01], [-6.0, 8.07, 8.23], [-8.0, 6.88, 7.56], [-7.99, 5.66, 9.72], [-6.0, 9.9, 9.82], [-5.99, 8.46, 11.82], [-7.99, 7.04, 11.78], [-7.99, 5.65, 13.8], [-5.99, 9.89, 13.8], [-5.99, 8.47, 15.79], [-7.99, 7.06, 15.79], [-7.99, 5.65, 17.79], [-5.99, 9.89, 17.79], [-5.99, 8.47, 19.79], [-7.99, 7.06, 19.79], [-7.99, 5.65, 21.79], [-5.99, 9.89, 21.79], [-5.99, 8.47, 23.78], [-7.99, 7.06, 23.78], [-4.01, 11.26, 25.75], [-6.01, 9.85, 25.79], [-5.98, 8.45, 27.82], [-7.98, 7.02, 27.77], [-4.19, 10.89, 29.37], [-6.09, 9.6, 29.97], [-9.99, 8.07, 8.23], [-8.0, 12.53, 7.56], [-7.99, 11.31, 9.72], [-9.99, 9.9, 9.82], [-9.99, 8.46, 11.82], [-7.99, 12.69, 11.78], [-7.99, 11.3, 13.8], [-9.99, 9.89, 13.8], [-9.99, 8.47, 15.79], [-7.99, 12.71, 15.79], [-7.99, 11.3, 17.79], [-9.99, 9.89, 17.79], [-9.99, 8.47, 19.79], [-7.99, 12.71, 19.79], [-7.99, 11.3, 21.79], [-9.99, 9.89, 21.79], [-9.99, 8.47, 23.78], [-7.99, 12.71, 23.78], [-8.0, 11.3, 25.77], [-9.99, 9.88, 25.8], [-9.99, 8.41, 27.76], [-8.03, 12.75, 27.75], [-7.95, 11.11, 29.51], [-9.97, 9.77, 29.81], [-2.0, 8.07, 8.23], [-4.0, 6.88, 7.56], [-4.0, 5.66, 9.72], [-6.0, 4.25, 9.82], [-2.0, 8.46, 11.82], [-4.0, 7.04, 11.78], [-3.99, 5.65, 13.8], [-5.99, 4.24, 13.8], [-2.0, 8.47, 15.79], [-3.99, 7.06, 15.79], [-3.99, 5.65, 17.79], [-5.99, 4.24, 17.79], [-2.0, 8.47, 19.79], [-3.99, 7.06, 19.79], [-3.99, 5.65, 21.79], [-5.99, 4.24, 21.79], [-2.0, 8.47, 23.78], [-3.99, 7.06, 23.78], [-4.02, 5.61, 25.76], [-2.02, 9.83, 25.8], [-2.06, 8.29, 27.71], [-4.06, 6.93, 27.81], [-4.04, 5.46, 29.8], [-2.1, 9.69, 29.69], [-13.99, 13.72, 8.23], [-0.01, 1.23, 7.56], [-0.0, 0.01, 9.72], [1.99, 4.25, 9.82], [-13.98, 14.11, 11.82], [-0.0, 1.39, 11.78], [-15.98, 11.3, 13.8], [2.0, 4.24, 13.8], [2.0, 2.82, 15.79], [0.0, 1.41, 15.79], [0.0, 0.0, 17.79], [2.0, 4.24, 17.79], [2.0, 2.82, 19.79], [0.0, 1.41, 19.79], [0.0, 0.0, 21.79], [2.0, 4.24, 21.79], [2.0, 2.82, 23.78], [0.0, 1.41, 23.78], [-15.94, 11.34, 25.78], [2.04, 4.28, 25.79], [2.05, 2.92, 27.81], [0.03, 1.56, 27.71], [-15.8, 11.44, 29.63], [2.1, 4.42, 29.82], [-2.0, 2.42, 8.23], [-0.01, 6.88, 7.56], [-0.0, 5.66, 9.72], [-2.0, 4.25, 9.82], [-2.0, 2.81, 11.82], [-0.0, 7.04, 11.78], [0.0, 5.65, 13.8], [-2.0, 4.24, 13.8], [-2.0, 2.82, 15.79], [0.0, 7.06, 15.79], [0.0, 5.65, 17.79], [-2.0, 4.24, 17.79], [-2.0, 2.82, 19.79], [0.0, 7.06, 19.79], [0.0, 5.65, 21.79], [-2.0, 4.24, 21.79], [-2.0, 2.82, 23.78], [0.0, 7.06, 23.78], [0.01, 5.65, 25.78], [-2.0, 4.24, 25.78], [-2.0, 2.94, 27.85], [0.03, 7.06, 27.81], [-0.11, 5.42, 29.6], [-2.04, 4.04, 30.04], [-14.87, 12.8, 42.83], [-8.58, 12.59, 42.84], [-11.77, 10.6, 41.73], [-11.7, 14.79, 41.73], [-11.06, 7.99, 40.63], [-9.07, 10.82, 40.63], [-13.64, 11.93, 39.76], [-9.82, 13.46, 39.75], [-10.9, 9.99, 38.53], [-12.56, 15.4, 38.53], [-14.93, 12.47, 36.31], [-8.73, 12.8, 36.43], [-11.71, 10.68, 35.16], [-11.84, 14.55, 35.11], [-10.88, 8.04, 34.38], [-8.9, 10.81, 34.36], [-14.11, 11.84, 33.25], [-9.55, 13.38, 33.27], [-10.91, 10.13, 32.46], [-12.73, 14.95, 32.21], [-4.22, 5.26, 42.83], [2.07, 5.06, 42.84], [-1.11, 3.07, 41.73], [-1.04, 7.25, 41.73], [-0.41, 0.46, 40.63], [1.59, 3.28, 40.63], [-2.99, 4.4, 39.76], [0.84, 5.93, 39.75], [-0.24, 2.45, 38.53], [-1.91, 7.87, 38.53], [-3.91, 5.27, 36.31], [1.56, 5.08, 36.41], [-1.32, 2.89, 35.08], [-0.98, 7.4, 35.0], [3.19, 5.75, 34.18], [1.41, 3.22, 34.26], [-2.92, 4.59, 33.31], [0.61, 5.67, 33.09], [-0.19, 1.84, 31.85], [-1.81, 8.22, 31.93], [-9.55, 9.03, 42.83], [-3.26, 8.82, 42.84], [-6.44, 6.84, 41.73], [-6.37, 11.02, 41.73], [-5.74, 4.22, 40.63], [-3.74, 7.05, 40.63], [-8.31, 8.16, 39.76], [-4.49, 9.7, 39.75], [-5.57, 6.22, 38.53], [-7.23, 11.63, 38.53], [-9.14, 8.88, 36.51], [-3.35, 9.15, 36.35], [-6.39, 7.04, 35.15], [-6.14, 11.03, 35.25], [-5.62, 4.45, 34.14], [-3.67, 7.25, 34.2], [-8.22, 8.24, 33.27], [-4.37, 9.9, 33.25], [-5.27, 6.45, 31.99], [-7.41, 11.9, 32.12]], "relaxed_positions_A": [[-9.99, 13.72, 8.23], [-11.99, 12.53, 7.56], [-11.99, 11.31, 9.72], [-13.98, 9.9, 9.82], [-9.99, 14.11, 11.82], [-11.99, 12.69, 11.78], [-11.98, 11.3, 13.8], [-13.98, 9.89, 13.8], [-9.99, 14.12, 15.79], [-11.98, 12.71, 15.79], [-11.98, 11.3, 17.79], [-13.98, 9.89, 17.79], [-9.99, 14.12, 19.79], [-11.98, 12.71, 19.79], [-11.98, 11.3, 21.79], [-13.98, 9.89, 21.79], [-9.99, 14.12, 23.78], [-11.98, 12.71, 23.78], [-11.97, 11.32, 25.77], [-13.97, 9.91, 25.78], [-9.94, 14.27, 27.87], [-11.93, 12.83, 27.73], [-11.98, 11.01, 29.28], [-9.94, 15.49, 29.99], [-6.0, 8.07, 8.23], [-8.0, 6.88, 7.56], [-7.99, 5.66, 9.72], [-6.0, 9.9, 9.82], [-5.99, 8.46, 11.82], [-7.99, 7.04, 11.78], [-7.99, 5.65, 13.8], [-5.99, 9.89, 13.8], [-5.99, 8.47, 15.79], [-7.99, 7.06, 15.79], [-7.99, 5.65, 17.79], [-5.99, 9.89, 17.79], [-5.99, 8.47, 19.79], [-7.99, 7.06, 19.79], [-7.99, 5.65, 21.79], [-5.99, 9.89, 21.79], [-5.99, 8.47, 23.78], [-7.99, 7.06, 23.78], [-4.01, 11.25, 25.75], [-6.02, 9.85, 25.79], [-5.97, 8.45, 27.8], [-7.98, 7.02, 27.75], [-4.18, 10.88, 29.37], [-6.08, 9.58, 29.94], [-9.99, 8.07, 8.23], [-8.0, 12.53, 7.56], [-7.99, 11.31, 9.72], [-9.99, 9.9, 9.82], [-9.99, 8.46, 11.82], [-7.99, 12.69, 11.78], [-7.99, 11.3, 13.8], [-9.99, 9.89, 13.8], [-9.99, 8.47, 15.79], [-7.99, 12.71, 15.79], [-7.99, 11.3, 17.79], [-9.99, 9.89, 17.79], [-9.99, 8.47, 19.79], [-7.99, 12.71, 19.79], [-7.99, 11.3, 21.79], [-9.99, 9.89, 21.79], [-9.99, 8.47, 23.78], [-7.99, 12.71, 23.78], [-8.0, 11.3, 25.78], [-9.99, 9.88, 25.8], [-9.98, 8.41, 27.77], [-8.02, 12.74, 27.76], [-7.93, 11.13, 29.57], [-9.96, 9.8, 29.79], [-2.0, 8.07, 8.23], [-4.0, 6.88, 7.56], [-4.0, 5.66, 9.72], [-6.0, 4.25, 9.82], [-2.0, 8.46, 11.82], [-4.0, 7.04, 11.78], [-3.99, 5.65, 13.8], [-5.99, 4.24, 13.8], [-2.0, 8.47, 15.79], [-3.99, 7.06, 15.79], [-3.99, 5.65, 17.79], [-5.99, 4.24, 17.79], [-2.0, 8.47, 19.79], [-3.99, 7.06, 19.79], [-3.99, 5.65, 21.79], [-5.99, 4.24, 21.79], [-2.0, 8.47, 23.78], [-3.99, 7.06, 23.78], [-4.02, 5.6, 25.76], [-2.02, 9.81, 25.8], [-2.04, 8.27, 27.72], [-4.06, 6.92, 27.79], [-4.06, 5.47, 29.81], [-2.11, 9.7, 29.67], [-13.99, 13.72, 8.23], [-0.01, 1.23, 7.56], [-0.0, 0.01, 9.72], [1.99, 4.25, 9.82], [-13.98, 14.11, 11.82], [-0.0, 1.39, 11.78], [-15.98, 11.3, 13.8], [2.0, 4.24, 13.8], [2.0, 2.82, 15.79], [0.0, 1.41, 15.79], [0.0, 0.0, 17.79], [2.0, 4.24, 17.79], [2.0, 2.82, 19.79], [0.0, 1.41, 19.79], [0.0, 0.0, 21.79], [2.0, 4.24, 21.79], [2.0, 2.82, 23.78], [0.0, 1.41, 23.78], [-15.95, 11.34, 25.78], [2.03, 4.28, 25.78], [2.04, 2.91, 27.79], [0.03, 1.56, 27.7], [-15.75, 11.45, 29.63], [2.16, 4.41, 29.76], [-2.0, 2.42, 8.23], [-0.01, 6.88, 7.56], [-0.0, 5.66, 9.72], [-2.0, 4.25, 9.82], [-2.0, 2.81, 11.82], [-0.0, 7.04, 11.78], [0.0, 5.65, 13.8], [-2.0, 4.24, 13.8], [-2.0, 2.82, 15.79], [0.0, 7.06, 15.79], [0.0, 5.65, 17.79], [-2.0, 4.24, 17.79], [-2.0, 2.82, 19.79], [0.0, 7.06, 19.79], [0.0, 5.65, 21.79], [-2.0, 4.24, 21.79], [-2.0, 2.82, 23.78], [0.0, 7.06, 23.78], [0.01, 5.65, 25.82], [-2.0, 4.23, 25.79], [-2.01, 2.93, 27.88], [0.04, 7.01, 27.89], [-0.08, 5.42, 29.83], [-2.08, 4.03, 30.07], [-14.86, 12.83, 42.89], [-8.57, 12.62, 42.9], [-11.76, 10.64, 41.79], [-11.69, 14.82, 41.79], [-11.05, 8.02, 40.7], [-9.06, 10.85, 40.7], [-13.63, 11.96, 39.82], [-9.81, 13.49, 39.82], [-10.89, 10.02, 38.6], [-12.55, 15.43, 38.6], [-14.96, 12.49, 36.26], [-8.75, 12.83, 36.46], [-11.74, 10.7, 35.19], [-11.82, 14.53, 35.18], [-10.96, 8.07, 34.39], [-8.93, 10.89, 34.35], [-14.09, 11.8, 33.26], [-9.67, 13.46, 33.35], [-10.91, 10.14, 32.45], [-12.74, 14.86, 32.07], [-4.21, 5.3, 42.89], [2.08, 5.09, 42.9], [-1.1, 3.1, 41.79], [-1.03, 7.29, 41.79], [-0.4, 0.49, 40.7], [1.6, 3.32, 40.7], [-2.98, 4.43, 39.82], [0.85, 5.96, 39.82], [-0.23, 2.49, 38.6], [-1.9, 7.9, 38.6], [-3.91, 5.3, 36.3], [1.59, 5.06, 36.35], [-1.23, 2.81, 35.0], [-1.0, 7.45, 34.94], [3.19, 5.65, 34.09], [1.47, 3.23, 34.2], [-2.92, 4.64, 33.33], [0.61, 5.64, 33.01], [-0.19, 1.77, 31.79], [-1.84, 8.26, 31.97], [-9.54, 9.06, 42.89], [-3.25, 8.85, 42.9], [-6.43, 6.87, 41.79], [-6.36, 11.05, 41.79], [-5.73, 4.26, 40.7], [-3.73, 7.08, 40.7], [-8.3, 8.2, 39.82], [-4.48, 9.73, 39.82], [-5.56, 6.25, 38.6], [-7.22, 11.67, 38.6], [-9.17, 8.92, 36.48], [-3.35, 9.17, 36.33], [-6.39, 7.07, 35.14], [-6.19, 11.08, 35.26], [-5.64, 4.5, 34.14], [-3.69, 7.3, 34.17], [-8.28, 8.29, 33.3], [-4.38, 9.96, 33.26], [-5.3, 6.48, 31.97], [-7.37, 11.91, 32.14]], "largest_force_eV_per_A": 0.053}, "run_times": ["structure search with the learned potential PET-MAD and D3 (204 atoms): 387 s on 16 vCPUs (AMD EPYC).", "r²SCAN+rVV10 potentials and edges of a bulk crystal in our DFT code (2 atoms): 9 s on 16 vCPUs (Intel Xeon).", "HSE06 band edges of a bulk crystal in our DFT code (2 atoms): 11 s on 16 vCPUs (Intel Xeon).", "r²SCAN+rVV10 relaxation of a slab in our DFT code, 3 runs (60 to 204 atoms): 156 to 1,441 s each on 16 vCPUs (Intel Xeon).", "r²SCAN+rVV10 single point of a slab in our DFT code (204 atoms): 414 s on 60 vCPUs (Intel Xeon).", "r²SCAN+rVV10 single point of a slab in our DFT code, 2 runs (60 to 144 atoms): 77 to 586 s each on 16 vCPUs (Intel Xeon)."]}